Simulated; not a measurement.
{"material": "Pnma NiSi(111) on I4/mmm CsAuCl₃(112)", "family": "metals on semiconductors and insulators", "design": {"substrate": "CsAuCl3", "film": "NiSi", "fit": 1}, "method": "One abrupt interface between two stoichiometric slabs in vacuum, at 0 K, with the film strained to the substrate. Indices are on the axes of each space group's standard setting. Each crystal was relaxed beforehand in r²SCAN+rVV10 in VASP. The learned potential PET-MAD ranked its faces and endings, and with D3 chose the arrangement, and but for magnetic metals and some other magnets set the film's thinning and inner displacements and each slab's far face, which DFT holds as they are. r²SCAN+rVV10 in our DFT code (PAW, 480 eV, dipole correction) relaxed up to 6 Å on each side of the interface, and the same atoms of each slab alone, for up to three pairs of endings. The values are those of the pair with the highest work of separation less the cost of its two cuts, which is the potential's less what the bare slabs gain in DFT. Band edges are those of the unstrained bulk crystals in HSE06, plus any spin–orbit shift from r²SCAN in VASP, lined up by the atoms' potentials in each slab's middle, and followed to the interface along any field there.", "check_against_measurements": {"summary": "The barriers were compared with published measurements on 249 pairs, whatever face was measured and with a pair's two barriers related by its measured gap, and were 0.45 eV off for electrons and 0.53 for holes (root mean square), with the largest misses on wide gaps. Their differences between two substrates under one metal beat predicting none, though for electrons only narrowly without the gaps of over 5 eV, but those between two metals on one substrate didn't: they were 0.44 eV off against 0.38, though 70% of those measured at 0.2 eV or more had the right sign. The works were compared with those of 62 pairs, mostly from liquid drops on ceramics or glass and then raised by 28% (the median by which the solid metals' calculated surface energies exceed their liquids' measured surface tensions), and were 0.76 J/m² too high on average, most of all on nitrides, SiC and diamond, and their differences were worse than predicting none (1.04 against 0.54 J/m²). The dipole is unchecked. Where two metals' barriers were calculated to differ by 0.65 eV or more, the measured difference was typically a third of that, so a ranking of metals is the calculation's, and may not hold in real contacts. The 25 electron barriers that were calculated at 0.6 eV or less, with 1.5 eV or more for holes, were 0.5 eV too low on average. About a fifth of the library was added after this comparison: most of its magnets, ordered alloys and semimetals, every crystal of over 24 atoms, and those with Pr, Nd or a noble gas. Eleven electron barriers with those metals, seven of them Cr's, were then 0.77 eV off, or 0.43 without Cr on BN, which was 2.2 eV too low. Three more were stopped unfinished.", "properties": {"electron barrier": {"bar": "missed, with an error in a change of substrate of 0.63 eV, against a bar of 0.40 and 1.31 for predicting no change", "least_change_taken_as_resolved": "0.65 eV"}, "hole barrier": {"bar": "missed, with an error in a change of substrate of 0.80 eV, against a bar of 0.40 and 1.71 for predicting no change", "least_change_taken_as_resolved": "0.8 eV"}}, "failed": {"a barrier's change between two metals on one substrate": "an error of 0.44 eV, against a bar of 0.40 and 0.38 for predicting no change", "work of separation": "an error in a change of 1.04 J/m², against a bar of 0.45 and 0.54 for predicting no change"}}, "known_limit": "Against measurements of liquid metals on crystals with a gap, this method's works of separation did worse than predicting no change. They are those of ideal, clean faces, and can be many times the measured ones, above all on diamond, SiC and nitrides. Our DFT code often warns that a k-mesh, which is shifted off Γ, lacks the crystal's symmetry. For 107 bulk crystals with that warning, the HSE06 gaps were within 0.1 eV of VASP's. Its effect on the slabs is untested.", "warnings": ["Nothing tests how far the two crystals would react in time, or whether this interface could be grown. Other faces, endings or oxygen contents can give very different values."], "caution": "Some of these results are doubtful; see the notes after them.", "substrate": {"formula": "CsAuCl3", "space_group": "I4/mmm", "lattice_lengths_A": [7.327, 7.327, 10.779], "face": "(112)", "cells_in_the_ending": 1, "outer_planes_before_relaxing": "Cl₂, Cs₂Au₂Cl₂ at 1.7 Å", "on_the_relaxed_bare_face": "each element's outermost atom lies at a depth of 0.0 Å for Cl, 1.5 Å for Au and 1.7 Å for Cs", "hse06_gap_eV": 0.84, "r2scan_rvv10_gap_without_spin_orbit_coupling_eV": 0.47, "spin_orbit_coupling_included": true, "bare_ionisation_energy_eV": 6.47, "bare_electron_affinity_eV": 5.63}, "film": {"formula": "NiSi", "space_group": "Pnma", "lattice_lengths_A": [5.109, 3.329, 5.567], "face": "(111)", "cells_in_the_ending": 1, "outer_planes_before_relaxing": "Ni₂, NiSi at 1.1 Å, NiSi₂ at 1.4 Å, Si at 1.8 Å", "on_the_relaxed_bare_face": "each element's outermost atom lies at a depth of 0.0 Å for Ni and 0.7 Å for Si", "note": "The lattice lengths are the unstrained crystal's, and the bare levels the strained film's.", "bare_work_function_eV": 4.5}, "fit": "2 cells of NiSi(111) on 1 of CsAuCl₃(112), with [10-1] along [11-1], in 77.5 Å² and 140 atoms; the film is strained by +4.9% and −2.7% in the plane and −0.2% along its normal", "values": {"electron_barrier_eV": 0.01, "hole_barrier_eV": 0.83, "work_of_separation_J_per_m2": 1.68, "shortest_distance_across_A": 2.13, "interface_dipole_eV": -1.14}, "standard_errors": {"electron_barrier_eV": 0.2, "hole_barrier_eV": 0.2, "interface_dipole_eV": 0.2}, "definitions": {"electron_barrier_eV": "The substrate's conduction edge less the Fermi level.", "hole_barrier_eV": "The Fermi level less the substrate's valence edge.", "work_of_separation_J_per_m2": "The energy to part the interface into two relaxed slabs, with the film still strained.", "shortest_distance_across_A": "The shortest distance between an atom of the substrate and one of the film.", "interface_dipole_eV": "How far joining raises the film's levels against the substrate's, from where a common vacuum level puts them.", "standard_errors": "Rough allowances for tied endings, a field in a slab, charge in r²SCAN's bands or a semimetal's gap on the k-mesh. They aren't statistical, and leave out the method's own error."}, "search": ["the learned potential PET-MAD, with D3's dispersion, relaxed 48 placings of 3 pairs of endings, and has a work of separation of 1.74 J/m² for this one", "CsAuCl₃ ends, before relaxing and in one cell of its face, in Cl₂, Cs₂Au₂Cl₂ at 1.7 Å", "NiSi ends, before relaxing and in one cell of its face, in Ni₂, NiSi at 1.1 Å, NiSi₂ at 1.4 Å, Si at 1.8 Å"], "other_endings": ["in the same DFT with NiSi ending in NiSi, NiSi₂ at 0.4 Å, Si at 0.8 Å, Ni₂ at 1.6 Å, which ranks 0.10 J/m² behind: electron barrier 0.00 eV, hole barrier 0.84 eV, dipole −0.80 eV and work of separation 1.57 J/m², with a bare work function of 4.84 eV for NiSi and Si–Cl nearest across (its joined cell's furthest atom, of Au, moved 2.78 Å; less sure, for charge in r²SCAN's own bands, a negative barrier, a rearranged joined cell and the start of a reaction or of mixing)", "in the same DFT with NiSi ending in Ni, NiSi at 0.8 Å, NiSi₂ at 1.2 Å, Si at 1.5 Å (the cut goes through a plane of Ni₂, and leaves it partly filled, with Ni), which ranks 0.19 J/m² behind: electron barrier 0.02 eV, hole barrier 0.82 eV, dipole −0.88 eV and work of separation 1.43 J/m², with a bare work function of 4.77 eV for NiSi and Si–Cl nearest across (its joined cell's furthest atom, of Au, moved 2.56 Å; less sure, for charge in r²SCAN's own bands, a rearranged joined cell and the start of a reaction or of mixing)"], "bonding": "shortest distance across 2.13 Å (Ni–Cl, the film's atom first); contacts within 1.17 times their covalent radii and 0.7 Å of both atoms' shortest: Ni–Cl 6.5 per nm² at 2.13–2.38 Å, Si–Cl 2.6 per nm² at 2.14–2.17 Å, Si–Au 2.6 per nm² at 2.53–2.60 Å, Ni–Au 10.3 per nm² at 2.57–2.86 Å", "structure": {"cell_A": [[7.476, 0.0, 0.0], [0.0, 10.361, 0.0], [0.0, 0.0, 48.0]], "symbols": "Cl Cl Cs Cs Au Au Cl Cl Cl Cl Cl Cl Cs Cs Au Au Cl Cl Cl Cl Cl Cl Cs Cs Au Au Cl Cl Cl Cl Cl Cl Cs Cs Au Au Cl Cl Cl Cl Cl Cl Cs Cs Au Au Cl Cl Cl Cl Cl Cl Cs Cs Au Au Cl Cl Cl Cl Si Ni Si Si Ni Si Ni Ni Si Ni Si Si Ni Si Ni Ni Si Ni Si Si Ni Si Ni Ni Si Ni Si Si Ni Si Ni Ni Si Ni Si Si Ni Si Ni Ni Si Ni Si Si Ni Si Ni Ni Si Ni Si Si Ni Si Ni Ni Si Ni Si Si Ni Si Ni Ni Si Ni Si Si Ni Si Ni Ni Si Ni Si Si Ni Si Ni Ni", "substrate_atoms": 60, "positions_from_the_learned_potential_A": [[2.5, 10.36, 6.69], [6.34, 5.17, 6.67], [0.66, 2.61, 8.4], [0.66, 7.75, 8.4], [4.56, 5.18, 8.13], [4.32, 10.36, 8.16], [4.38, 7.99, 8.17], [4.38, 2.37, 8.16], [2.78, 5.18, 9.61], [6.05, 0.0, 9.74], [6.42, 5.18, 10.35], [2.25, 10.36, 10.42], [4.33, 7.77, 12.02], [4.33, 2.59, 12.02], [0.59, -0.0, 12.02], [0.59, 5.18, 12.02], [0.59, 2.83, 12.02], [0.59, 7.53, 12.02], [6.4, -0.0, 13.62], [2.22, 5.18, 13.71], [2.55, -0.0, 14.06], [5.85, 5.18, 14.15], [0.44, 2.59, 15.75], [0.44, 7.77, 15.75], [4.18, 5.18, 15.75], [4.18, -0.0, 15.75], [4.18, 8.01, 15.75], [4.18, 2.35, 15.75], [2.51, 5.18, 17.36], [5.81, -0.0, 17.45], [6.14, 5.18, 17.79], [1.96, -0.0, 17.89], [4.03, 7.77, 19.49], [4.03, 2.59, 19.49], [0.3, -0.0, 19.49], [0.3, 5.18, 19.49], [0.3, 2.83, 19.49], [0.3, 7.53, 19.49], [6.1, -0.0, 21.09], [1.93, 5.18, 21.18], [2.26, -0.0, 21.53], [5.55, 5.18, 21.62], [0.23, 2.61, 23.1], [0.2, 7.75, 23.08], [3.94, 5.2, 23.29], [3.94, 0.02, 23.19], [3.94, 7.99, 23.11], [3.9, 2.41, 23.12], [2.25, 5.23, 24.9], [5.72, 0.05, 24.81], [6.09, 5.5, 26.68], [1.91, 0.25, 26.59], [3.91, 7.93, 26.42], [4.14, 2.75, 26.44], [2.2, 0.42, 28.96], [5.67, 5.66, 29.03], [7.03, 2.34, 28.1], [1.11, 7.47, 28.21], [5.93, 9.64, 28.73], [2.22, 4.43, 28.8], [4.98, 3.79, 41.33], [5.2, 6.03, 41.16], [3.76, 0.56, 41.11], [0.79, 3.12, 41.04], [3.01, 2.87, 40.84], [6.73, 0.07, 40.69], [5.28, 1.86, 40.02], [6.62, 4.08, 39.71], [5.0, 5.93, 38.96], [1.44, 3.07, 38.74], [3.71, 2.92, 38.63], [4.33, 0.24, 38.55], [6.59, 0.1, 38.35], [6.73, 2.41, 38.19], [5.19, 4.22, 37.47], [6.51, 6.46, 37.2], [1.2, 3.06, 36.5], [5.07, 0.2, 36.29], [3.58, 5.22, 36.13], [4.26, 2.59, 36.06], [6.51, 2.42, 35.91], [6.64, 4.74, 35.7], [5.05, 6.53, 35.0], [2.66, 3.59, 34.74], [4.84, 0.19, 34.01], [4.99, 2.53, 33.8], [7.23, 2.36, 33.66], [4.15, 4.88, 33.57], [6.41, 4.75, 33.44], [2.84, 1.86, 33.31], [1.25, 3.63, 32.51], [6.3, 0.7, 32.26], [4.77, 2.49, 31.5], [4.84, 4.84, 31.36], [7.15, 4.73, 31.2], [0.32, 1.98, 31.12], [2.58, 1.74, 31.12], [2.81, 4.01, 30.82], [4.83, 0.68, 30.19], [6.26, 3.11, 29.92], [1.24, 8.98, 41.33], [1.46, 0.85, 41.16], [0.02, 5.74, 41.11], [4.52, 8.3, 41.04], [6.75, 8.05, 40.84], [2.99, 5.25, 40.69], [1.54, 7.04, 40.02], [2.88, 9.27, 39.71], [1.26, 0.75, 38.96], [5.18, 8.25, 38.74], [7.45, 8.1, 38.63], [0.6, 5.42, 38.55], [2.85, 5.28, 38.35], [2.99, 7.59, 38.19], [1.45, 9.4, 37.47], [2.77, 1.28, 37.2], [4.94, 8.24, 36.5], [1.33, 5.38, 36.29], [7.32, 0.04, 36.13], [0.52, 7.77, 36.06], [2.77, 7.6, 35.91], [2.9, 9.93, 35.7], [1.33, 1.34, 35.02], [6.39, 8.78, 34.73], [1.11, 5.37, 34.01], [1.25, 7.7, 33.81], [3.49, 7.52, 33.6], [0.42, 10.06, 33.59], [2.68, 9.91, 33.41], [6.55, 7.05, 33.3], [4.95, 8.83, 32.47], [2.54, 5.85, 32.19], [0.99, 7.72, 31.54], [1.04, 10.07, 31.37], [3.3, 9.76, 31.12], [4.03, 7.14, 30.95], [6.28, 6.98, 31.12], [6.49, 9.27, 30.8], [0.98, 6.07, 30.03], [2.39, 8.19, 29.85]], "relaxed_positions_A": [[2.5, 10.36, 6.69], [6.34, 5.17, 6.67], [0.66, 2.61, 8.4], [0.66, 7.75, 8.4], [4.56, 5.18, 8.13], [4.32, 10.36, 8.16], [4.38, 7.99, 8.17], [4.38, 2.37, 8.16], [2.78, 5.18, 9.61], [6.05, 0.0, 9.74], [6.42, 5.18, 10.35], [2.25, 10.36, 10.42], [4.33, 7.77, 12.02], [4.33, 2.59, 12.02], [0.59, 0.0, 12.02], [0.59, 5.18, 12.02], [0.59, 2.83, 12.02], [0.59, 7.53, 12.02], [6.4, 0.0, 13.62], [2.22, 5.18, 13.71], [2.55, 0.0, 14.06], [5.85, 5.18, 14.15], [0.44, 2.59, 15.75], [0.44, 7.77, 15.75], [4.18, 5.18, 15.75], [4.18, 0.0, 15.75], [4.18, 8.01, 15.75], [4.18, 2.35, 15.75], [2.51, 5.18, 17.36], [5.81, 0.0, 17.45], [6.14, 5.18, 17.79], [1.96, 0.0, 17.89], [4.03, 7.77, 19.49], [4.03, 2.59, 19.49], [0.3, 0.0, 19.49], [0.3, 5.18, 19.49], [0.3, 2.83, 19.49], [0.3, 7.53, 19.49], [6.1, 0.0, 21.09], [1.93, 5.18, 21.18], [2.26, 0.0, 21.53], [5.55, 5.18, 21.62], [0.24, 2.6, 23.13], [0.19, 7.76, 23.12], [3.93, 5.21, 23.28], [3.95, 0.03, 23.18], [3.94, 7.98, 23.12], [3.91, 2.43, 23.11], [2.25, 5.24, 24.88], [5.72, 0.05, 24.8], [6.08, 5.53, 26.57], [1.9, 0.3, 26.56], [3.92, 7.96, 26.46], [4.14, 2.75, 26.44], [2.32, 0.34, 28.94], [5.92, 5.57, 28.97], [7.01, 2.37, 28.04], [1.13, 7.46, 28.18], [6.0, 9.61, 28.71], [2.23, 4.39, 28.77], [4.99, 3.79, 41.33], [5.21, 6.02, 41.16], [3.77, 0.56, 41.1], [0.79, 3.12, 41.04], [3.02, 2.87, 40.83], [6.74, 0.06, 40.68], [5.29, 1.85, 40.02], [6.63, 4.08, 39.71], [5.01, 5.93, 38.95], [1.45, 3.07, 38.74], [3.72, 2.92, 38.63], [4.34, 0.23, 38.55], [6.6, 0.09, 38.35], [6.74, 2.4, 38.19], [5.19, 4.22, 37.47], [6.52, 6.46, 37.19], [1.21, 3.05, 36.5], [5.08, 0.2, 36.28], [3.59, 5.21, 36.13], [4.27, 2.58, 36.06], [6.52, 2.41, 35.91], [6.65, 4.74, 35.7], [5.05, 6.52, 35.0], [2.65, 3.59, 34.73], [4.83, 0.19, 34.0], [4.97, 2.53, 33.79], [7.22, 2.35, 33.65], [4.16, 4.87, 33.54], [6.41, 4.74, 33.41], [2.81, 1.86, 33.28], [1.2, 3.63, 32.46], [6.29, 0.67, 32.27], [4.72, 2.47, 31.49], [4.81, 4.86, 31.31], [7.09, 4.73, 31.14], [0.28, 1.95, 31.11], [2.53, 1.75, 31.1], [2.78, 4.02, 30.81], [4.86, 0.66, 30.18], [6.23, 3.02, 29.91], [1.25, 8.97, 41.33], [1.47, 0.84, 41.16], [0.03, 5.74, 41.1], [4.53, 8.3, 41.04], [6.76, 8.05, 40.83], [3.0, 5.24, 40.68], [1.55, 7.03, 40.02], [2.89, 9.26, 39.71], [1.27, 0.75, 38.95], [5.19, 8.25, 38.74], [7.46, 8.1, 38.63], [0.6, 5.41, 38.55], [2.86, 5.27, 38.35], [3.0, 7.58, 38.19], [1.46, 9.4, 37.47], [2.78, 1.28, 37.19], [4.95, 8.23, 36.5], [1.34, 5.38, 36.28], [7.32, 0.03, 36.13], [0.53, 7.76, 36.06], [2.78, 7.59, 35.91], [2.91, 9.92, 35.7], [1.33, 1.34, 35.02], [6.39, 8.77, 34.73], [1.1, 5.36, 33.99], [1.24, 7.7, 33.79], [3.48, 7.52, 33.6], [0.43, 10.05, 33.58], [2.68, 9.91, 33.4], [6.54, 7.05, 33.29], [4.93, 8.83, 32.44], [2.53, 5.84, 32.2], [0.94, 7.69, 31.52], [1.03, 10.06, 31.34], [3.28, 9.79, 31.09], [3.98, 7.14, 30.99], [6.23, 6.96, 31.11], [6.49, 9.25, 30.79], [1.05, 6.03, 30.03], [2.37, 8.18, 29.87]], "largest_force_eV_per_A": 0.07}, "notes_on_the_results": {"warnings": ["The Fermi level has reached r²SCAN's own conduction band, whose carriers hold it back, so the barriers are less sure. The edges are read just behind the relaxed atoms.", "The joined cell has rearranged, moving an atom of Au in CsAuCl₃ by 3.1 Å, and another search could end elsewhere.", "The crystals have begun to react or mix, and the values include that. These atoms have lost at least half of their shortest bonds to their own crystal, and are bonded to the other: 1 Au of CsAuCl₃ (from Cl to Si), 1 Au of CsAuCl₃ (from Cl to Ni), 2 Cl of CsAuCl₃ (from Au to Ni) and 2 Cl of CsAuCl₃ (from Au to Si)."]}, "run_times": ["structure search with the learned potential PET-MAD and D3 (140 atoms): 532 s on 16 vCPUs (AMD EPYC).", "r²SCAN+rVV10 potentials and edges of a bulk crystal in our DFT code (10 atoms): 8 s on 16 vCPUs (AMD EPYC).", "HSE06 band edges of a bulk crystal in our DFT code (10 atoms): 12 s on 16 vCPUs (AMD EPYC).", "r²SCAN+rVV10 relaxation of a slab in our DFT code, 7 runs (60 to 140 atoms): 86 to 829 s each on 16 vCPUs (AMD EPYC, Intel Xeon).", "r²SCAN+rVV10 single point of a slab in our DFT code, 7 runs (60 to 140 atoms): 62 to 607 s each on 16 vCPUs (AMD EPYC, Intel Xeon)."]}